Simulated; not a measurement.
{"formula": "La3OsO8", "space_group": "P-1", "property": "magnetic ground state among collinear orders", "method": {"name": "r²SCAN", "program": "dft", "known_error": "On insulators without a U in our tests, it told rightly whether a magnet has a net moment or is an antiferromagnet in 124 of 135, missed measured ordered moments by 0.4 μB on average, and gave an order to 9 of 22 that really have none. Its competing phases and elements may have used any of our builds. Put on one zero, their energies agreed within 0.13 meV per atom in nine of ten, but about one magnetic run in fifty ended in another state."}, "notes": ["The moments are spins alone, and a site's is that within a sphere whose radius is about 0.4 of its atom's shortest bond. That holds only a third to three quarters of a 4d or 5d ion's spin.", "A label such as O2 counts that element's sites, in the structure's order.", "The values with spin–orbit coupling rest on a further run, with no atom moved and the spins started along c. All the others leave it out.", "The magnetic orders were compared without spin–orbit coupling, which is strong on Os, and can change which is lowest."], "caution": "Some of these results are doubtful; see the notes after them.", "structure": {"cell": {"a": 6.232, "b": 7.548, "c": 7.618, "alpha": 110.39, "beta": 90.19, "gamma": 93.17}, "sites": [["La", "2i", 0.2017, 0.106, 0.3384], ["La", "2i", 0.2725, 0.609, 0.3975], ["La", "2i", 0.2725, 0.6542, 0.8933], ["Os", "2i", 0.2594, 0.1784, 0.8203], ["O", "2i", 0.0076, 0.6473, 0.6713], ["O", "2i", 0.0292, 0.7587, 0.1829], ["O", "2i", 0.1997, 0.9666, 0.5916], ["O", "2i", 0.2275, 0.0257, 0.9547], ["O", "2i", 0.307, 0.3275, 0.6642], ["O", "2i", 0.3128, 0.4002, 0.0327], ["O", "2i", 0.4397, 0.8443, 0.2058], ["O", "2i", 0.49, 0.323, 0.3357]], "relaxed_in": "r²SCAN", "starting_structure": "a guess, made by putting other elements into another crystal's structure, and relaxing or resizing it with learned potentials"}, "values": {"magnetic_order": "antiferromagnetic", "kind_of_order_is_decided_in_this_method": true, "net_moment_μB_per_formula_unit": 0.0, "site_moments_μB": {"Os": [0.36, -0.36], "O2": [0.07, -0.07], "O3": [0.07, -0.07], "O6": [0.08, -0.08], "O7": [0.08, -0.08]}, "with_spin_orbit": {"sizes_of_spin_moments_μB": {"Os": 0.32}}, "without_it_on_the_same_k_points": {"sizes_of_spin_moments_μB": {"Os": 0.36}}, "list_of_orders": [{"order": "spins opposed in all of the Os–Os pairs at 5.40 Å, none at 5.43 Å, none at 5.45 Å and all at 5.59 Å", "energy_meV_per_magnetic_atom": -12.3}, {"order": "the ground state's order (spins opposed in all of the Os–Os pairs at 5.40 Å, all at 5.43 Å, all at 5.45 Å and all at 5.59 Å)", "energy_meV_per_magnetic_atom": -12.1}, {"order": "spins opposed in none of the Os–Os pairs at 5.40 Å, none at 5.43 Å, none at 5.45 Å and all at 5.59 Å", "energy_meV_per_magnetic_atom": -7.5}, {"order": "spins opposed in all of the Os–Os pairs at 5.40 Å, none at 5.43 Å, all at 5.45 Å and none at 5.59 Å", "energy_meV_per_magnetic_atom": -6.6}, {"order": "parallel spins", "energy_meV_per_magnetic_atom": 0}]}, "ground_state": {"method": "r²SCAN", "program": "dft", "energy_above_hull_meV_per_atom": 0}, "notes_on_the_results": {"notes": ["By their coarse meshes of k-points, the list's energies can be several meV off.", "Learned potentials relaxed some other structures of this formula and put them higher, and DFT didn't calculate them, so one may still be lower.", "Spins are opposed in all of the Os–Os pairs at 5.40 Å and in all at 5.42 Å. The spins form alternating (100) layers, 3.0 to 3.2 Å apart.", "This is the lowest state found from 17 collinear starts. The list's distances and energies, per Os, are from rougher runs with fewer k-points, on the structure relaxed from parallel spins. With the two compared states relaxed and with the full k-points, this state lies 13.0 meV per Os below parallel spins. The order that is lowest in the list has no final run to set against this one, so the pattern of the opposed spins is in doubt. The list leaves out further states, from −6.5 up. In the list, the state at 0 is a metal.", "Without a U, the gap in r²SCAN of a compound with moments on an open d shell can be several times too narrow."]}}